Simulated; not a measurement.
{"material": "Pa-3 PdAs₂(111) on P2₁/c CaTiSiO₅(100)", "family": "metals on semiconductors and insulators", "design": {"substrate": "CaTiSiO5", "film": "PdAs2", "fit": 1}, "method": "One abrupt interface between two stoichiometric slabs in vacuum, at 0 K, with the film strained to the substrate. Indices are on the axes of each space group's standard setting. Each crystal was relaxed beforehand in r²SCAN+rVV10 in VASP. The learned potential PET-MAD ranked its faces and endings, and with D3 chose the arrangement, and but for magnetic metals and some other magnets set the film's thinning and inner displacements and each slab's far face, which DFT holds as they are. r²SCAN+rVV10 in our DFT code (PAW, 480 eV, dipole correction) relaxed up to 6 Å on each side of the interface, and the same atoms of each slab alone, for up to three pairs of endings. The values are those of the pair with the highest work of separation less the cost of its two cuts, which is the potential's less what the bare slabs gain in DFT. Band edges are those of the unstrained bulk crystals in HSE06, plus any spin–orbit shift from r²SCAN in VASP, lined up by the atoms' potentials in each slab's middle, and followed to the interface along any field there.", "check_against_measurements": {"summary": "The barriers were compared with published measurements on 249 pairs, whatever face was measured and with a pair's two barriers related by its measured gap, and were 0.45 eV off for electrons and 0.53 for holes (root mean square), with the largest misses on wide gaps. Their differences between two substrates under one metal beat predicting none, though for electrons only narrowly without the gaps of over 5 eV, but those between two metals on one substrate didn't: they were 0.44 eV off against 0.38, though 70% of those measured at 0.2 eV or more had the right sign. The works were compared with those of 62 pairs, mostly from liquid drops on ceramics or glass and then raised by 28% (the median by which the solid metals' calculated surface energies exceed their liquids' measured surface tensions), and were 0.76 J/m² too high on average, most of all on nitrides, SiC and diamond, and their differences were worse than predicting none (1.04 against 0.54 J/m²). The dipole is unchecked. Where two metals' barriers were calculated to differ by 0.65 eV or more, the measured difference was typically a third of that, so a ranking of metals is the calculation's, and may not hold in real contacts. The 25 electron barriers that were calculated at 0.6 eV or less, with 1.5 eV or more for holes, were 0.5 eV too low on average. About a fifth of the library was added after this comparison: most of its magnets, ordered alloys and semimetals, every crystal of over 24 atoms, and those with Pr, Nd or a noble gas. Eleven electron barriers with those metals, seven of them Cr's, were then 0.77 eV off, or 0.43 without Cr on BN, which was 2.2 eV too low. Three more were stopped unfinished.", "properties": {"electron barrier": {"bar": "missed, with an error in a change of substrate of 0.63 eV, against a bar of 0.40 and 1.31 for predicting no change", "least_change_taken_as_resolved": "0.65 eV"}, "hole barrier": {"bar": "missed, with an error in a change of substrate of 0.80 eV, against a bar of 0.40 and 1.71 for predicting no change", "least_change_taken_as_resolved": "0.8 eV"}}, "failed": {"a barrier's change between two metals on one substrate": "an error of 0.44 eV, against a bar of 0.40 and 0.38 for predicting no change", "work of separation": "an error in a change of 1.04 J/m², against a bar of 0.45 and 0.54 for predicting no change"}}, "known_limit": "Against measurements of liquid metals on crystals with a gap, this method's works of separation did worse than predicting no change. They are those of ideal, clean faces, and can be many times the measured ones, above all on diamond, SiC and nitrides.", "warnings": ["Only those faces of CaTiSiO₅ that have small cells were tried, so it may have one of lower energy.", "Nothing tests how far the two crystals would react in time, or whether this interface could be grown. Other faces, endings or oxygen contents can give very different values."], "substrate": {"formula": "CaTiSiO5", "space_group": "P2_1/c", "lattice_lengths_A": [6.542, 8.702, 7.012], "face": "(100)", "cells_in_the_ending": 1, "outer_planes_before_relaxing": "O₂, O₂ at 0.5 Å, Ca₂Ti₂Si₂O₂ at 1.1 Å, O₂ at 1.7 Å", "on_the_relaxed_bare_face": "each element's outermost atom lies at a depth of 0.0 Å for O, 0.7 Å for Ca, 1.0 Å for Si and 1.0 Å for Ti", "hse06_gap_eV": 4.74, "r2scan_rvv10_gap_without_spin_orbit_coupling_eV": 3.5, "spin_orbit_coupling_included": false, "bare_ionisation_energy_eV": 8.17, "bare_electron_affinity_eV": 3.44}, "film": {"formula": "PdAs2", "space_group": "Pa-3", "lattice_lengths_A": [6.01, 6.01, 6.01], "face": "(111)", "cells_in_the_ending": 1, "outer_planes_before_relaxing": "As, Pd₄ at 0.5 Å, As at 1.0 Å, As₃ at 1.9 Å", "on_the_relaxed_bare_face": "each element's outermost atom lies at a depth of 0.0 Å for As and 0.6 Å for Pd", "note": "The lattice lengths are the unstrained crystal's, and the bare levels the strained film's.", "bare_work_function_eV": 4.5}, "fit": "2 cells of PdAs₂(111) on 2 of CaTiSiO₅(100), with [10-1] along [010], in 122.0 Å² and 352 atoms; the film is strained by +2.4% and −4.7% in the plane and +1.5% along its normal", "values": {"electron_barrier_eV": 0.71, "hole_barrier_eV": 4.03, "work_of_separation_J_per_m2": 0.71, "shortest_distance_across_A": 2.2, "interface_dipole_eV": 0.36}, "standard_errors": {"electron_barrier_eV": 0.01, "hole_barrier_eV": 0.01}, "definitions": {"electron_barrier_eV": "The substrate's conduction edge less the Fermi level.", "hole_barrier_eV": "The Fermi level less the substrate's valence edge.", "work_of_separation_J_per_m2": "The energy to part the interface into two relaxed slabs, with the film still strained.", "shortest_distance_across_A": "The shortest distance between an atom of the substrate and one of the film.", "interface_dipole_eV": "How far joining raises the film's levels against the substrate's, from where a common vacuum level puts them.", "standard_errors": "Rough allowances for tied endings, a field in a slab, charge in r²SCAN's bands or a semimetal's gap on the k-mesh. They aren't statistical, and leave out the method's own error."}, "search": ["the learned potential PET-MAD, with D3's dispersion, relaxed 96 placings of 6 pairs of endings, and has a work of separation of 0.86 J/m² for this one", "CaTiSiO₅ ends, before relaxing and in one cell of its face, in O₂, O₂ at 0.5 Å, Ca₂Ti₂Si₂O₂ at 1.1 Å, O₂ at 1.7 Å", "PdAs₂ ends, before relaxing and in one cell of its face, in As, Pd₄ at 0.5 Å, As at 1.0 Å, As₃ at 1.9 Å"], "other_endings": ["in the same DFT with CaTiSiO₅ ending in another arrangement of the same planes, which ranks 0.00 J/m² behind: electron barrier 0.69 eV, hole barrier 4.04 eV, dipole +0.36 eV and work of separation 0.71 J/m², with a bare ionisation energy of 8.19 eV for CaTiSiO₅ and Pd–O nearest across (its joined cell's furthest atom, of As, moved 0.60 Å)", "in the same DFT with CaTiSiO₅ ending in another arrangement of the same planes and PdAs₂ ending in As₃, As at 0.8 Å, Pd₄ at 1.3 Å, As at 1.9 Å, which ranks 0.32 J/m² behind: electron barrier 0.71 eV, hole barrier 4.02 eV, dipole +0.73 eV and work of separation 0.44 J/m², with a bare ionisation energy of 8.19 eV for CaTiSiO₅, a bare work function of 4.89 eV for PdAs₂ and As–O nearest across (its joined cell's furthest atom, of As, moved 1.17 Å; less sure, for a rearranged bare slab)", "another pair of endings ties with the first, in this ranking or in the potential's alone, so its values could have come first"], "bonding": "shortest distance across 2.20 Å (Pd–O, the film's atom first); contacts within 1.17 times their covalent radii and 0.7 Å of both atoms' shortest: Pd–O 3.3 per nm² at 2.20–2.24 Å, As–Ti 0.8 per nm² at 2.71 Å, As–Ca 2.5 per nm² at 3.22–3.43 Å, Pd–Ti 1.6 per nm² at 3.34–3.44 Å, Pd–Ca 1.6 per nm² at 3.42–3.56 Å", "structure": {"cell_A": [[0.0, 8.702, 0.0], [-14.024, 0.0, 0.0], [0.0, 0.0, 51.2]], "symbols": "O O O O O O Ca Ca Ti Ti Si Si O O O O O O O O Si Si Ti Ti Ca Ca O O O O O O O O O O O O Ca Ca Ti Ti Si Si O O O O O O O O Si Si Ca Ca Ti Ti O O O O O O O O O O O O Ca Ca Ti Ti Si Si O O O O O O O O Si Si Ca Ca Ti Ti O O O O O O O O O O O O Ca Ca Ti Ti Si Si O O O O O O O O Si Si Ca Ca Ti Ti O O O O O O O O O O O O Ca Ca Ti Ti Si Si O O O O O O O O Si Si Ti Ti Ca Ca O O O O O O O O O O O O Ca Ca Ti Ti Si Si O O O O O O O O Si Si Ca Ca Ti Ti O O O O O O O O O O O O Ca Ca Ti Ti Si Si O O O O O O O O Si Si Ca Ca Ti Ti O O O O O O O O O O O O Ca Ca Ti Ti Si Si O O O O O O O O Si Si Ca Ca Ti Ti O O O O O O As As As As As As As Pd Pd Pd Pd As As As As As As As As Pd Pd Pd Pd As As As As As As As As Pd Pd Pd Pd As As As As As As As As Pd Pd Pd Pd As As As As As As As As Pd Pd Pd Pd As As As As As As As As Pd Pd Pd Pd As As As As As As As As Pd Pd Pd Pd As As As As As As As As Pd Pd Pd Pd As", "substrate_atoms": 256, "positions_from_the_learned_potential_A": [[-3.3, 2.79, 6.74], [-6.81, 1.56, 6.74], [-4.65, 8.45, 7.18], [-1.14, 4.6, 7.18], [-2.34, 7.09, 7.28], [-5.85, 5.97, 7.28], [-5.7, 3.52, 7.46], [-2.19, 0.83, 7.46], [-4.19, 6.72, 7.8], [-0.68, 6.34, 7.8], [-2.48, 3.77, 7.69], [-5.99, 0.58, 7.69], [-0.06, 8.19, 8.3], [-3.56, 4.87, 8.29], [-1.84, 2.78, 8.86], [-5.34, 1.57, 8.85], [-0.87, 5.95, 9.59], [-4.38, 7.11, 9.59], [-2.52, 0.31, 10.02], [-6.03, 4.04, 10.01], [-0.21, 4.91, 10.7], [-3.72, 8.15, 10.7], [-5.49, 2.19, 10.64], [-1.98, 2.16, 10.64], [-3.73, 5.02, 10.69], [-0.23, 8.03, 10.69], [-0.25, 1.56, 10.73], [-3.76, 2.79, 10.73], [-4.94, 0.33, 11.3], [-1.43, 4.02, 11.3], [-6.6, 5.95, 11.78], [-3.09, 7.1, 11.78], [-5.72, 2.75, 12.57], [-2.22, 1.6, 12.57], [-0.36, 8.37, 13.06], [-3.86, 4.68, 13.06], [-5.06, 7.15, 13.67], [-1.55, 5.91, 13.67], [-1.54, 3.65, 13.67], [-5.05, 0.7, 13.67], [-6.81, 6.53, 13.67], [-3.3, 6.52, 13.67], [-5.06, 3.76, 13.68], [-1.56, 0.59, 13.68], [-2.76, 8.37, 14.29], [-6.26, 4.68, 14.29], [-4.41, 2.75, 14.78], [-0.9, 1.6, 14.78], [-3.52, 5.95, 15.56], [-0.02, 7.1, 15.56], [-5.18, 0.33, 16.05], [-1.67, 4.02, 16.05], [-2.87, 4.95, 16.67], [-6.38, 8.11, 16.67], [-6.39, 5.05, 16.67], [-2.89, 8.0, 16.67], [-1.12, 2.17, 16.67], [-4.63, 2.18, 16.67], [-2.87, 1.56, 16.68], [-6.38, 2.79, 16.68], [-0.56, 0.33, 17.29], [-4.07, 4.02, 17.29], [-2.21, 5.95, 17.77], [-5.72, 7.1, 17.77], [-1.33, 2.75, 18.56], [-4.84, 1.6, 18.56], [-2.98, 8.37, 19.05], [-6.48, 4.68, 19.05], [-0.67, 7.15, 19.66], [-4.17, 5.91, 19.66], [-4.16, 3.65, 19.66], [-0.66, 0.7, 19.66], [-2.42, 6.53, 19.67], [-5.92, 6.52, 19.67], [-0.67, 3.76, 19.67], [-4.18, 0.59, 19.67], [-5.38, 8.37, 20.29], [-1.87, 4.68, 20.29], [-0.02, 2.75, 20.78], [-3.52, 1.6, 20.78], [-6.14, 5.95, 21.55], [-2.64, 7.1, 21.55], [-0.79, 0.33, 22.04], [-4.29, 4.02, 22.04], [-5.49, 4.95, 22.66], [-1.98, 8.11, 22.66], [-2.0, 5.05, 22.67], [-5.51, 8.0, 22.67], [-3.75, 2.17, 22.67], [-0.24, 2.18, 22.67], [-5.49, 1.56, 22.67], [-1.99, 2.79, 22.67], [-3.18, 0.33, 23.28], [-6.69, 4.02, 23.28], [-4.83, 5.95, 23.77], [-1.32, 7.1, 23.77], [-3.97, 2.73, 24.59], [-0.47, 1.6, 24.6], [-5.6, 8.38, 25.08], [-2.1, 4.67, 25.07], [-3.29, 7.14, 25.61], [-6.79, 5.92, 25.63], [-6.8, 3.68, 25.61], [-3.25, 0.68, 25.61], [-5.03, 6.51, 25.65], [-1.54, 6.53, 25.65], [-3.33, 3.78, 25.65], [-6.83, 0.57, 25.65], [-1.01, 8.38, 26.35], [-4.52, 4.65, 26.34], [-2.69, 2.75, 26.79], [-6.19, 1.64, 26.76], [-1.78, 5.97, 27.5], [-5.17, 7.03, 27.5], [-3.48, 0.46, 28.04], [-6.97, 3.87, 28.03], [-1.14, 4.95, 28.61], [-4.6, 8.09, 28.59], [-4.79, 5.11, 28.82], [-1.28, 7.95, 28.78], [-6.37, 2.01, 28.56], [-2.88, 2.33, 28.58], [-1.28, 1.59, 29.11], [-4.71, 2.7, 29.15], [-5.95, 0.22, 29.02], [-2.46, 4.11, 29.17], [-0.38, 5.97, 29.62], [-3.89, 7.16, 29.7], [-10.32, 2.79, 6.74], [-13.83, 1.56, 6.74], [-11.66, 8.45, 7.18], [-8.15, 4.6, 7.18], [-9.35, 7.09, 7.28], [-12.86, 5.97, 7.28], [-12.71, 3.52, 7.46], [-9.2, 0.83, 7.46], [-11.2, 6.72, 7.8], [-7.69, 6.34, 7.8], [-9.49, 3.77, 7.69], [-13.0, 0.58, 7.69], [-7.07, 8.19, 8.3], [-10.57, 4.87, 8.29], [-8.85, 2.78, 8.86], [-12.36, 1.57, 8.85], [-7.89, 5.95, 9.59], [-11.39, 7.11, 9.59], [-9.54, 0.31, 10.02], [-13.04, 4.04, 10.01], [-7.22, 4.91, 10.7], [-10.73, 8.15, 10.7], [-12.5, 2.19, 10.64], [-9.0, 2.16, 10.64], [-10.74, 5.02, 10.69], [-7.24, 8.03, 10.69], [-7.26, 1.56, 10.73], [-10.77, 2.79, 10.73], [-11.95, 0.33, 11.3], [-8.44, 4.02, 11.3], [-13.61, 5.95, 11.78], [-10.11, 7.1, 11.78], [-12.73, 2.75, 12.57], [-9.23, 1.6, 12.57], [-7.37, 8.37, 13.06], [-10.87, 4.68, 13.06], [-12.07, 7.15, 13.67], [-8.57, 5.91, 13.67], [-8.55, 3.65, 13.67], [-12.06, 0.7, 13.67], [-13.82, 6.53, 13.67], [-10.31, 6.52, 13.67], [-12.07, 3.76, 13.68], [-8.57, 0.59, 13.68], [-9.77, 8.37, 14.29], [-13.27, 4.68, 14.29], [-11.42, 2.75, 14.78], [-7.91, 1.6, 14.78], [-10.54, 5.95, 15.56], [-7.03, 7.1, 15.56], [-12.19, 0.33, 16.05], [-8.68, 4.02, 16.05], [-9.88, 4.95, 16.67], [-13.39, 8.11, 16.67], [-13.4, 5.05, 16.67], [-9.9, 8.0, 16.67], [-8.14, 2.17, 16.67], [-11.64, 2.18, 16.67], [-9.88, 1.56, 16.68], [-13.39, 2.79, 16.68], [-7.58, 0.33, 17.29], [-11.08, 4.02, 17.29], [-9.22, 5.95, 17.77], [-12.73, 7.1, 17.77], [-8.34, 2.75, 18.56], [-11.85, 1.6, 18.56], [-9.99, 8.37, 19.05], [-13.5, 4.68, 19.05], [-7.68, 7.15, 19.66], [-11.19, 5.91, 19.66], [-11.17, 3.65, 19.66], [-7.67, 0.7, 19.66], [-9.43, 6.53, 19.67], [-12.93, 6.52, 19.67], [-7.68, 3.76, 19.67], [-11.19, 0.59, 19.67], [-12.39, 8.37, 20.29], [-8.88, 4.68, 20.29], [-7.03, 2.75, 20.78], [-10.54, 1.6, 20.78], [-13.16, 5.95, 21.55], [-9.65, 7.1, 21.55], [-7.8, 0.33, 22.04], [-11.3, 4.02, 22.04], [-12.5, 4.95, 22.66], [-9.0, 8.11, 22.66], [-9.01, 5.05, 22.67], [-12.52, 8.0, 22.67], [-10.76, 2.17, 22.67], [-7.25, 2.18, 22.67], [-12.51, 1.56, 22.67], [-9.0, 2.79, 22.67], [-10.2, 0.33, 23.28], [-13.7, 4.02, 23.28], [-11.84, 5.95, 23.77], [-8.34, 7.1, 23.77], [-11.0, 2.75, 24.59], [-7.49, 1.6, 24.58], [-12.62, 8.4, 25.1], [-9.11, 4.69, 25.06], [-10.3, 7.14, 25.64], [-13.8, 5.91, 25.66], [-13.78, 3.65, 25.64], [-10.31, 0.67, 25.61], [-12.06, 6.53, 25.66], [-8.54, 6.54, 25.65], [-10.33, 3.79, 25.64], [-13.85, 0.6, 25.7], [-8.01, 8.39, 26.35], [-11.5, 4.67, 26.35], [-9.62, 2.73, 26.72], [-13.27, 1.63, 26.85], [-8.7, 5.98, 27.51], [-12.24, 7.11, 27.52], [-10.42, 0.44, 28.09], [-0.02, 3.9, 28.01], [-8.1, 4.92, 28.59], [-11.62, 8.13, 28.63], [-11.82, 5.1, 28.81], [-8.3, 7.93, 28.82], [-13.41, 2.09, 28.73], [-9.85, 2.34, 28.51], [-8.16, 1.63, 29.14], [-11.61, 2.71, 28.87], [-12.92, 0.29, 29.19], [-9.43, 4.11, 29.11], [-7.31, 5.86, 29.64], [-10.89, 7.13, 29.67], [-1.71, 4.72, 44.38], [-10.72, 5.14, 44.46], [-13.07, 0.25, 44.4], [-2.09, 2.41, 43.49], [-12.49, 6.67, 43.51], [-10.9, 1.19, 43.49], [-1.39, 7.83, 43.07], [-3.83, 3.45, 42.02], [-3.79, 7.91, 42.34], [-0.25, 1.21, 42.26], [-0.4, 5.6, 42.3], [-13.22, 3.45, 41.74], [-12.68, 0.1, 40.79], [-2.12, 4.68, 40.8], [-3.77, 1.24, 40.87], [-13.8, 6.77, 40.12], [-3.24, 6.71, 40.13], [-1.52, 1.27, 40.04], [-13.16, 3.47, 39.26], [-1.53, 7.81, 38.71], [-1.53, 3.47, 38.71], [-12.05, 5.64, 38.71], [-12.05, 1.29, 38.71], [-3.92, 3.46, 38.16], [-3.32, 0.12, 37.33], [-13.85, 0.28, 37.33], [-1.47, 5.63, 37.39], [-11.44, 2.46, 36.56], [-0.93, 2.29, 36.57], [-13.28, 5.63, 36.5], [-3.84, 3.46, 35.73], [-13.25, 3.45, 35.18], [-13.27, 7.8, 35.18], [-2.75, 5.63, 35.18], [-2.72, 1.3, 35.17], [-1.64, 7.8, 34.57], [-1.06, 4.42, 33.8], [-11.6, 4.71, 33.81], [-13.18, 1.26, 33.86], [-2.2, 2.43, 32.93], [-12.73, 6.72, 32.97], [-10.94, 1.21, 32.93], [-1.62, 7.75, 32.14], [-3.98, 3.5, 31.67], [-4.09, 7.85, 31.79], [-0.45, 1.23, 31.76], [-0.5, 5.5, 31.74], [-13.4, 3.35, 31.17], [-8.72, 0.37, 44.38], [-3.71, 0.79, 44.46], [-6.06, 4.6, 44.4], [-9.1, 6.76, 43.49], [-5.48, 2.32, 43.51], [-3.89, 5.54, 43.49], [-8.4, 3.48, 43.07], [-10.84, 7.8, 42.02], [-10.8, 3.56, 42.34], [-7.26, 5.57, 42.26], [-7.42, 1.25, 42.3], [-6.21, 7.81, 41.74], [-5.67, 4.45, 40.79], [-9.13, 0.33, 40.8], [-10.78, 5.6, 40.87], [-6.78, 2.42, 40.12], [-10.25, 2.36, 40.13], [-8.53, 5.62, 40.04], [-6.15, 7.82, 39.26], [-8.54, 3.46, 38.71], [-8.54, 7.82, 38.71], [-5.04, 1.29, 38.71], [-5.04, 5.64, 38.71], [-10.94, 7.81, 38.16], [-10.33, 4.47, 37.33], [-6.84, 4.63, 37.33], [-8.48, 1.28, 37.39], [-4.41, 6.81, 36.58], [-7.94, 6.65, 36.58], [-6.27, 1.3, 36.51], [-10.87, 7.85, 35.74], [-6.22, 7.82, 35.23], [-6.25, 3.46, 35.19], [-9.74, 1.31, 35.18], [-9.76, 5.67, 35.21], [-8.66, 3.49, 34.6], [-7.97, 0.07, 33.75], [-4.57, 0.35, 33.79], [-6.2, 5.64, 33.92], [-9.24, 6.81, 33.05], [-5.69, 2.4, 32.94], [-3.99, 5.6, 32.91], [-8.65, 3.64, 32.19], [-10.96, 7.85, 31.73], [-11.04, 3.43, 31.81], [-7.43, 5.77, 31.82], [-7.61, 1.54, 31.67], [-6.55, 8.04, 31.58]], "relaxed_positions_A": [[-3.3, 2.79, 6.74], [-6.81, 1.56, 6.74], [-4.65, 8.45, 7.18], [-1.14, 4.6, 7.18], [-2.34, 7.09, 7.28], [-5.85, 5.97, 7.28], [-5.7, 3.52, 7.46], [-2.19, 0.83, 7.46], [-4.19, 6.72, 7.8], [-0.68, 6.34, 7.8], [-2.48, 3.77, 7.69], [-5.99, 0.58, 7.69], [-0.06, 8.19, 8.3], [-3.56, 4.87, 8.29], [-1.84, 2.78, 8.86], [-5.34, 1.57, 8.85], [-0.87, 5.95, 9.59], [-4.38, 7.11, 9.59], [-2.52, 0.31, 10.02], [-6.03, 4.04, 10.01], [-0.21, 4.91, 10.7], [-3.72, 8.15, 10.7], [-5.49, 2.19, 10.64], [-1.98, 2.16, 10.64], [-3.73, 5.02, 10.69], [-0.23, 8.03, 10.69], [-0.25, 1.56, 10.73], [-3.76, 2.79, 10.73], [-4.94, 0.33, 11.3], [-1.43, 4.02, 11.3], [-6.6, 5.95, 11.78], [-3.09, 7.1, 11.78], [-5.72, 2.75, 12.57], [-2.22, 1.6, 12.57], [-0.36, 8.37, 13.06], [-3.86, 4.68, 13.06], [-5.06, 7.15, 13.67], [-1.55, 5.91, 13.67], [-1.54, 3.65, 13.67], [-5.05, 0.7, 13.67], [-6.81, 6.53, 13.67], [-3.3, 6.52, 13.67], [-5.06, 3.76, 13.68], [-1.56, 0.59, 13.68], [-2.76, 8.37, 14.29], [-6.26, 4.68, 14.29], [-4.41, 2.75, 14.78], [-0.9, 1.6, 14.78], [-3.52, 5.95, 15.56], [-0.02, 7.1, 15.56], [-5.18, 0.33, 16.05], [-1.67, 4.02, 16.05], [-2.87, 4.95, 16.67], [-6.38, 8.11, 16.67], [-6.39, 5.05, 16.67], [-2.89, 8.0, 16.67], [-1.12, 2.17, 16.67], [-4.63, 2.18, 16.67], [-2.87, 1.56, 16.68], [-6.38, 2.79, 16.68], [-0.56, 0.33, 17.29], [-4.07, 4.02, 17.29], [-2.21, 5.95, 17.77], [-5.72, 7.1, 17.77], [-1.33, 2.75, 18.56], [-4.84, 1.6, 18.56], [-2.98, 8.37, 19.05], [-6.48, 4.68, 19.05], [-0.67, 7.15, 19.66], [-4.17, 5.91, 19.66], [-4.16, 3.65, 19.66], [-0.66, 0.7, 19.66], [-2.42, 6.53, 19.67], [-5.92, 6.52, 19.67], [-0.67, 3.76, 19.67], [-4.18, 0.59, 19.67], [-5.38, 8.37, 20.29], [-1.87, 4.68, 20.29], [-0.02, 2.75, 20.78], [-3.52, 1.6, 20.78], [-6.14, 5.95, 21.55], [-2.64, 7.1, 21.55], [-0.79, 0.33, 22.04], [-4.29, 4.02, 22.04], [-5.49, 4.95, 22.66], [-1.98, 8.11, 22.66], [-2.0, 5.05, 22.67], [-5.51, 8.0, 22.67], [-3.75, 2.17, 22.67], [-0.24, 2.18, 22.67], [-5.49, 1.56, 22.67], [-1.99, 2.79, 22.67], [-3.18, 0.33, 23.28], [-6.69, 4.02, 23.28], [-4.83, 5.95, 23.77], [-1.32, 7.1, 23.77], [-3.96, 2.73, 24.56], [-0.46, 1.6, 24.57], [-5.61, 8.38, 25.06], [-2.11, 4.67, 25.05], [-3.29, 7.15, 25.59], [-6.8, 5.92, 25.61], [-6.83, 3.68, 25.63], [-3.27, 0.68, 25.63], [-5.04, 6.5, 25.67], [-1.54, 6.54, 25.68], [-3.33, 3.78, 25.64], [-6.83, 0.58, 25.64], [-1.02, 8.39, 26.32], [-4.53, 4.65, 26.31], [-2.7, 2.74, 26.78], [-6.2, 1.66, 26.73], [-1.75, 5.99, 27.5], [-5.15, 7.02, 27.5], [-3.46, 0.44, 28.04], [-6.97, 3.87, 28.02], [-1.13, 4.96, 28.62], [-4.58, 8.09, 28.59], [-4.84, 5.11, 28.88], [-1.26, 7.97, 28.79], [-6.4, 2.0, 28.57], [-2.9, 2.35, 28.58], [-1.27, 1.61, 29.09], [-4.7, 2.71, 29.12], [-5.94, 0.23, 28.97], [-2.46, 4.12, 29.14], [-0.39, 5.98, 29.63], [-3.91, 7.15, 29.71], [-10.32, 2.79, 6.74], [-13.83, 1.56, 6.74], [-11.66, 8.45, 7.18], [-8.15, 4.6, 7.18], [-9.35, 7.09, 7.28], [-12.86, 5.97, 7.28], [-12.71, 3.52, 7.46], [-9.2, 0.83, 7.46], [-11.2, 6.72, 7.8], [-7.69, 6.34, 7.8], [-9.49, 3.77, 7.69], [-13.0, 0.58, 7.69], [-7.07, 8.19, 8.3], [-10.57, 4.87, 8.29], [-8.85, 2.78, 8.86], [-12.36, 1.57, 8.85], [-7.89, 5.95, 9.59], [-11.39, 7.11, 9.59], [-9.54, 0.31, 10.02], [-13.04, 4.04, 10.01], [-7.22, 4.91, 10.7], [-10.73, 8.15, 10.7], [-12.5, 2.19, 10.64], [-9.0, 2.16, 10.64], [-10.74, 5.02, 10.69], [-7.24, 8.03, 10.69], [-7.26, 1.56, 10.73], [-10.77, 2.79, 10.73], [-11.95, 0.33, 11.3], [-8.44, 4.02, 11.3], [-13.61, 5.95, 11.78], [-10.11, 7.1, 11.78], [-12.73, 2.75, 12.57], [-9.23, 1.6, 12.57], [-7.37, 8.37, 13.06], [-10.87, 4.68, 13.06], [-12.07, 7.15, 13.67], [-8.57, 5.91, 13.67], [-8.55, 3.65, 13.67], [-12.06, 0.7, 13.67], [-13.82, 6.53, 13.67], [-10.31, 6.52, 13.67], [-12.07, 3.76, 13.68], [-8.57, 0.59, 13.68], [-9.77, 8.37, 14.29], [-13.27, 4.68, 14.29], [-11.42, 2.75, 14.78], [-7.91, 1.6, 14.78], [-10.54, 5.95, 15.56], [-7.03, 7.1, 15.56], [-12.19, 0.33, 16.05], [-8.68, 4.02, 16.05], [-9.88, 4.95, 16.67], [-13.39, 8.11, 16.67], [-13.4, 5.05, 16.67], [-9.9, 8.0, 16.67], [-8.14, 2.17, 16.67], [-11.64, 2.18, 16.67], [-9.88, 1.56, 16.68], [-13.39, 2.79, 16.68], [-7.58, 0.33, 17.29], [-11.08, 4.02, 17.29], [-9.22, 5.95, 17.77], [-12.73, 7.1, 17.77], [-8.34, 2.75, 18.56], [-11.85, 1.6, 18.56], [-9.99, 8.37, 19.05], [-13.5, 4.68, 19.05], [-7.68, 7.15, 19.66], [-11.19, 5.91, 19.66], [-11.17, 3.65, 19.66], [-7.67, 0.7, 19.66], [-9.43, 6.53, 19.67], [-12.93, 6.52, 19.67], [-7.68, 3.76, 19.67], [-11.19, 0.59, 19.67], [-12.39, 8.37, 20.29], [-8.88, 4.68, 20.29], [-7.03, 2.75, 20.78], [-10.54, 1.6, 20.78], [-13.16, 5.95, 21.55], [-9.65, 7.1, 21.55], [-7.8, 0.33, 22.04], [-11.3, 4.02, 22.04], [-12.5, 4.95, 22.66], [-9.0, 8.11, 22.66], [-9.01, 5.05, 22.67], [-12.52, 8.0, 22.67], [-10.76, 2.17, 22.67], [-7.25, 2.18, 22.67], [-12.51, 1.56, 22.67], [-9.0, 2.79, 22.67], [-10.2, 0.33, 23.28], [-13.7, 4.02, 23.28], [-11.84, 5.95, 23.77], [-8.34, 7.1, 23.77], [-10.99, 2.76, 24.56], [-7.47, 1.6, 24.55], [-12.62, 8.4, 25.07], [-9.12, 4.69, 25.04], [-10.3, 7.15, 25.63], [-13.81, 5.9, 25.63], [-13.78, 3.65, 25.67], [-10.35, 0.68, 25.64], [-12.07, 6.54, 25.69], [-8.55, 6.56, 25.68], [-10.33, 3.8, 25.63], [-13.84, 0.61, 25.7], [-8.02, 8.4, 26.33], [-11.51, 4.68, 26.34], [-9.63, 2.74, 26.71], [-13.25, 1.64, 26.82], [-8.69, 5.98, 27.5], [-12.25, 7.12, 27.51], [-10.45, 0.45, 28.06], [-0.01, 3.92, 28.01], [-8.09, 4.92, 28.6], [-11.62, 8.14, 28.63], [-11.81, 5.11, 28.83], [-8.33, 7.93, 28.87], [-13.44, 2.1, 28.78], [-9.87, 2.35, 28.51], [-8.18, 1.61, 29.08], [-11.62, 2.72, 28.86], [-12.92, 0.29, 29.19], [-9.42, 4.11, 29.11], [-7.29, 5.85, 29.63], [-10.86, 7.12, 29.63], [-1.7, 4.71, 44.41], [-10.72, 5.12, 44.48], [-13.07, 0.24, 44.43], [-2.08, 2.39, 43.51], [-12.49, 6.66, 43.54], [-10.9, 1.17, 43.51], [-1.38, 7.81, 43.1], [-3.82, 3.43, 42.05], [-3.79, 7.89, 42.37], [-0.25, 1.2, 42.29], [-0.4, 5.59, 42.33], [-13.22, 3.44, 41.77], [-12.68, 0.08, 40.82], [-2.12, 4.66, 40.83], [-3.76, 1.23, 40.9], [-13.79, 6.75, 40.14], [-3.24, 6.7, 40.16], [-1.52, 1.26, 40.07], [-13.16, 3.46, 39.28], [-1.53, 7.8, 38.74], [-1.53, 3.45, 38.74], [-12.04, 5.62, 38.74], [-12.04, 1.27, 38.74], [-3.92, 3.44, 38.19], [-3.32, 0.11, 37.35], [-13.85, 0.26, 37.36], [-1.47, 5.61, 37.42], [-11.45, 2.46, 36.6], [-0.93, 2.27, 36.61], [-13.29, 5.61, 36.54], [-3.85, 3.45, 35.77], [-13.26, 3.44, 35.21], [-13.27, 7.78, 35.21], [-2.76, 5.62, 35.21], [-2.74, 1.27, 35.19], [-1.65, 7.77, 34.61], [-1.07, 4.4, 33.83], [-11.62, 4.71, 33.82], [-13.16, 1.24, 33.88], [-2.2, 2.4, 32.98], [-12.74, 6.73, 32.99], [-10.92, 1.18, 32.94], [-1.64, 7.73, 32.19], [-4.0, 3.46, 31.75], [-4.13, 7.84, 31.83], [-0.45, 1.2, 31.83], [-0.52, 5.49, 31.77], [-13.41, 3.31, 31.2], [-8.72, 0.36, 44.41], [-3.71, 0.77, 44.48], [-6.06, 4.59, 44.43], [-9.09, 6.75, 43.51], [-5.48, 2.3, 43.54], [-3.88, 5.52, 43.51], [-8.4, 3.46, 43.1], [-10.83, 7.78, 42.05], [-10.8, 3.54, 42.37], [-7.26, 5.55, 42.29], [-7.41, 1.23, 42.33], [-6.21, 7.79, 41.77], [-5.66, 4.43, 40.82], [-9.13, 0.31, 40.83], [-10.78, 5.58, 40.9], [-6.78, 2.4, 40.14], [-10.25, 2.35, 40.16], [-8.53, 5.61, 40.07], [-6.14, 7.81, 39.28], [-8.54, 3.45, 38.74], [-8.54, 7.8, 38.74], [-5.03, 1.27, 38.74], [-5.03, 5.62, 38.74], [-10.93, 7.79, 38.19], [-10.33, 4.46, 37.35], [-6.84, 4.61, 37.36], [-8.48, 1.26, 37.42], [-4.42, 6.8, 36.62], [-7.94, 6.63, 36.63], [-6.28, 1.28, 36.55], [-10.87, 7.84, 35.77], [-6.24, 7.8, 35.28], [-6.26, 3.45, 35.22], [-9.75, 1.3, 35.2], [-9.76, 5.65, 35.24], [-8.66, 3.48, 34.65], [-7.98, 0.01, 33.79], [-4.62, 0.32, 33.84], [-6.18, 5.63, 33.94], [-9.25, 6.79, 33.09], [-5.72, 2.37, 33.01], [-3.98, 5.58, 32.93], [-8.66, 3.67, 32.23], [-10.95, 7.82, 31.74], [-11.04, 3.42, 31.87], [-7.43, 5.76, 31.86], [-7.61, 1.56, 31.75], [-6.59, 8.06, 31.58]], "largest_force_eV_per_A": 0.059}, "run_times": ["structure search with the learned potential PET-MAD and D3 (352 atoms): 1,311 s on 16 vCPUs (Intel Xeon).", "r²SCAN+rVV10 potentials and edges of a bulk crystal in our DFT code (32 atoms): 12 s on 16 vCPUs (AMD EPYC).", "HSE06 band edges of a bulk crystal in our DFT code (32 atoms): 13 s on 60 vCPUs (AMD EPYC).", "r²SCAN+rVV10 relaxation of a slab in our DFT code, 7 runs (96 to 352 atoms): 120 to 2,543 s each on 16 vCPUs (AMD EPYC).", "r²SCAN+rVV10 single point of a slab in our DFT code, 3 runs (352 atoms): 743 to 795 s each on 60 vCPUs (Intel Xeon).", "r²SCAN+rVV10 single point of a slab in our DFT code, 4 runs (96 to 256 atoms): 92 to 408 s each on 16 vCPUs (AMD EPYC)."]}